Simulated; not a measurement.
{"material": "amorphous As₄₁Ge₁₀Se₄₉", "family": "chalcogenide glasses", "design": {"Ge": 10, "As": 41, "Sb": 0, "Si": 0, "Ga": 0, "chalcogens": {"Se": 100}}, "nominal_atomic_percent": {"As": 41, "Ge": 10, "Se": 49.0}, "method": "One small cell of this glass, which a learned potential quenched from the melt. r²SCAN-D3 in the DFT code relaxed the atoms without spin, in a cell whose volume the potential had set, and HSE06 was run on the result. A gap lies between a cell's highest filled and lowest empty levels at Γ. The gap without tail states leaves about four orbitals per hundred atoms out of each band. The formation energy is from the elements' crystals, with no correction. The quench is many orders of magnitude faster than any real melt's, and the glass has no hydrogen or pores, so a deposited film may be denser or lighter. This composition may crystallise or unmix when it is really melted. In tests r²SCAN-D3 lowered the potential's resting cells by 20 to 75 meV/atom, so the potential's structures are approximate.", "check_against_measurements": "None of these values has been checked against measurements.", "atoms_in_the_cell": {"As": 32, "Ge": 8, "Se": 38}, "shows_crystalline_order": false, "formation_energy_ev_per_atom": -0.071, "r2scan_gap_ev": 1.34, "r2scan_gap_without_tail_states_ev": 1.804, "hse06_gap_ev": 1.819, "hse06_gap_without_tail_states_ev": 2.289, "relaxation": {"converged": true, "steps": 9, "energy_change_ev": -1.216, "largest_force_left_ev_per_angstrom": 0.03}, "structure_from_the_learned_potential": {"cubic_cell_side_angstrom": 13.276, "positions_angstrom": {"As": [[1.514, 1.425, 10.807], [3.985, 0.214, 3.213], [4.731, 6.627, 7.502], [9.765, 9.025, 3.592], [0.445, 9.022, 2.734], [7.946, 6.127, 2.617], [2.958, 8.623, 0.162], [12.482, 9.158, 9.85], [7.19, 12.216, 6.387], [5.967, 4.446, 7.831], [11.577, 6.153, 3.843], [11.915, 1.178, 8.199], [3.82, 1.047, 0.778], [10.522, 12.367, 7.811], [6.117, 1.742, 12.292], [8.657, 3.293, 8.905], [8.352, 0.277, 1.273], [0.241, 4.671, 3.199], [10.438, 5.451, 0.293], [9.141, 5.499, 9.972], [9.67, 3.767, 6.664], [7.932, 6.907, 8.332], [7.392, 10.336, 9.474], [4.737, 4.002, 9.909], [0.859, 7.735, 4.828], [7.112, 5.577, 4.931], [9.977, 4.701, 2.647], [9.105, 6.202, 6.266], [0.264, 1.643, 12.958], [11.519, 7.973, 2.182], [6.298, 9.764, 12.786], [0.943, 10.492, 6.961]], "Ge": [[5.839, 2.592, 6.112], [8.995, 10.454, 1.754], [11.274, 10.507, 4.794], [0.233, 6.956, 11.869], [2.317, 2.571, 5.269], [2.64, 3.868, 8.631], [7.49, 3.759, 12.884], [2.667, 12.17, 0.494]], "Se": [[8.096, 2.606, 5.197], [5.461, 7.292, 5.267], [3.434, 11.228, 2.535], [7.079, 11.744, 2.303], [2.566, 9.176, 5.714], [10.655, 2.281, 9.895], [5.212, 0.316, 6.524], [7.759, 0.013, 12.216], [4.352, 3.495, 4.433], [8.322, 13.237, 8.28], [13.228, 13.181, 9.767], [5.219, 8.021, 0.76], [10.411, 12.274, 1.183], [2.078, 6.234, 3.342], [8.613, 9.026, 13.171], [13.106, 11.186, 3.495], [2.619, 6.904, 11.743], [6.002, 8.726, 10.608], [1.764, 0.633, 4.03], [12.561, 6.738, 9.703], [3.272, 10.643, 12.066], [2.143, 2.747, 0.759], [0.827, 3.666, 10.14], [7.233, 5.624, 11.451], [9.802, 3.215, 12.9], [2.603, 1.788, 7.498], [1.477, 9.601, 9.12], [12.823, 5.162, 0.04], [6.573, 4.335, 1.733], [0.277, 3.812, 5.46], [2.468, 5.815, 7.278], [12.77, 9.162, 12.305], [12.125, 9.223, 6.625], [5.316, 1.684, 10.031], [9.225, 8.901, 8.736], [0.347, 12.6, 0.365], [6.076, 10.357, 7.465], [10.445, 12.635, 5.408]]}}, "structure_relaxed_by_dft": {"cubic_cell_side_angstrom": 13.276, "positions_angstrom": {"As": [[1.478, 1.62, 10.837], [3.574, 12.937, 3.552], [4.742, 6.619, 7.393], [9.634, 9.024, 3.732], [0.274, 8.892, 2.598], [8.026, 5.965, 2.603], [3.057, 8.582, 0.137], [12.585, 9.402, 9.842], [7.277, 12.403, 6.534], [6.048, 4.534, 7.781], [11.574, 6.022, 3.957], [12.007, 1.352, 8.21], [4.051, 0.632, 1.253], [10.756, 12.485, 7.745], [5.914, 1.991, 12.396], [8.629, 3.386, 8.872], [7.869, 0.265, 1.534], [0.27, 4.686, 3.102], [10.431, 5.407, 0.317], [9.206, 5.597, 9.874], [9.6, 3.701, 6.6], [7.969, 6.977, 8.197], [7.548, 10.39, 9.499], [4.737, 4.053, 9.798], [0.927, 7.695, 4.713], [7.1, 5.487, 4.885], [10.102, 4.52, 2.653], [9.146, 6.149, 6.164], [0.525, 1.756, 13.144], [11.309, 7.858, 2.33], [6.394, 9.763, 12.756], [1.011, 10.547, 6.784]], "Ge": [[5.753, 2.645, 6.143], [8.931, 10.486, 1.873], [11.227, 10.591, 4.743], [0.23, 7.03, 11.831], [2.179, 2.38, 5.221], [2.639, 3.817, 8.536], [7.537, 3.844, 12.751], [2.729, 11.999, 0.479]], "Se": [[8.018, 2.446, 5.26], [5.559, 7.3, 5.206], [3.031, 10.819, 2.519], [6.84, 11.505, 2.398], [2.649, 9.137, 5.578], [10.557, 2.259, 9.891], [5.298, 0.443, 6.983], [7.507, 0.192, 12.406], [4.257, 3.162, 4.304], [8.558, 0.007, 8.375], [13.024, 0.121, 10.001], [5.338, 7.889, 0.576], [10.083, 12.561, 1.491], [2.121, 6.237, 3.177], [8.717, 9.096, 13.226], [12.859, 11.085, 3.144], [2.612, 6.808, 11.838], [6.173, 8.731, 10.555], [1.391, 0.481, 4.075], [12.599, 6.967, 9.654], [3.445, 10.549, 12.001], [2.572, 2.465, 0.96], [0.778, 3.782, 10.036], [7.381, 5.83, 11.463], [9.805, 3.148, 12.916], [2.464, 1.692, 7.465], [1.556, 9.88, 9.023], [12.844, 5.277, 0.057], [6.596, 4.253, 1.654], [0.239, 3.74, 5.337], [2.484, 5.719, 7.142], [12.932, 9.291, 12.285], [12.221, 9.292, 6.518], [5.512, 1.793, 10.038], [9.271, 9.006, 8.479], [0.471, 12.664, 0.083], [6.01, 10.628, 7.691], [10.603, 12.796, 5.379]]}}, "run_times": ["a learned potential's quench at 0.5 K/ps in LAMMPS, 4 melts to a run, 4 runs (400 atoms): 5,390 to 6,005 s each on 4 vCPUs (AMD EPYC).", "a learned potential's quench of 6 small cells in LAMMPS (78 atoms): 207 s on 4 vCPUs (AMD EPYC).", "r²SCAN-D3 relaxation, 6 runs (78 to 82 atoms): 76 to 284 s each on 16 vCPUs (AMD EPYC).", "r²SCAN-D3 single point, 6 runs (78 to 82 atoms): 10 to 14 s each on 16 vCPUs (AMD EPYC, Intel Xeon).", "HSE06 single point, 6 runs (78 to 82 atoms): 26 to 61 s each on 16 vCPUs (AMD EPYC, Intel Xeon)."]}